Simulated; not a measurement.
{"formula": "Nb2AuAl", "space_group": "I4/mmm", "property": "Bader charges", "method": {"name": "r²SCAN, with Bader's analysis of the density", "program": "our DFT code", "known_error": "In our tests on over 100 crystals, our DFT code's and VASP's mean charges of an element differed by 0.01 e in the median, and by about 0.3 e at most, in perchlorates, where our DFT code's match a calculation with all the electrons."}, "notes": ["A Bader charge is not an oxidation state: in a salt it's usually smaller, and in an alloy it also counts how the atoms share the space.", "Our own script averages the atoms' charges, and gives any maximum of the density on a bond between two like atoms of a non-metal or metalloid to those atoms.", "Electrons between the atoms, as in an electride, count as an atom's unless the density has a maximum there.", "The values leave out spin–orbit coupling."], "values": {"mean_charges_e": {"Nb": 0.62, "Au": -2.07, "Al": 0.83}, "mean_basin_volumes_Å3": {"Nb": 15.7, "Au": 24.8, "Al": 11.1}}, "structure": {"cell": {"a": 3.896, "c": 8.861}, "sites": [["Nb", "4d", 0, 0.5, 0.25], ["Au", "2a", 0, 0, 0], ["Al", "2b", 0, 0, 0.5]], "relaxed_in": "r²SCAN", "starting_structure": "a guess, made by putting other elements into another crystal's structure, and relaxing or resizing it with learned potentials"}, "ground_state": {"method": "r²SCAN", "program": "our DFT code", "energy_above_hull_meV_per_atom": 0, "magnetic_order": "none"}, "notes_on_the_results": {"notes": ["The remaining notes are on the crystal's structure and ground state.", "The crystal's relaxation began in space group Immm with 4 atoms in the primitive cell, and ended within 0.03 Å of the higher symmetry of space group I4/mmm."]}, "run_times": {"this_property": ["Our DFT code, r²SCAN single point with Bader charges (4 atoms, 3,200 k-points): 26 s on 4 vCPUs (AMD EPYC)."]}}